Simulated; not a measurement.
{"formula": "Mg2NH", "space_group": "I4_1/amd", "property": "Bader charges", "method": {"name": "r²SCAN, with Bader's analysis of the density", "program": "our DFT code", "known_error": "In our tests on over 100 crystals, our DFT code's and VASP's mean charges of an element differed by 0.01 e in the median, and by about 0.3 e at most, in perchlorates, where our DFT code's match a calculation with all the electrons."}, "notes": ["A Bader charge is not an oxidation state: in a salt it's usually smaller, and in an alloy it also counts how the atoms share the space.", "Our own script averages the atoms' charges, and gives any maximum of the density on a bond between two like atoms of a non-metal or metalloid to those atoms.", "The remaining notes are on the crystal's structure and ground state.", "The gap in r²SCAN is typically 20 to 30% too narrow, by our tests."], "caution": "The crystal's structure or ground state is in some doubt; see the notes after the results.", "values": {"mean_charges_e": {"Mg": 1.68, "N": -2.47, "H": -0.9}, "mean_basin_volumes_Å3": {"Mg": 5.3, "N": 20.2, "H": 12.0}}, "structure": {"origin_choice": 2, "cell": {"a": 4.16, "c": 9.886}, "sites": [["Mg", "8e", 0, 0.25, 0.0908], ["N", "4a", 0, 0.75, 0.125], ["H", "4b", 0, 0.25, 0.375]], "relaxed_in": "r²SCAN", "starting_structure": "a guess, made by putting other elements into another crystal's structure, and relaxing or resizing it with learned potentials"}, "ground_state": {"method": "r²SCAN", "program": "our DFT code", "energy_above_hull_meV_per_atom": 0, "magnetic_order": "none"}, "notes_on_the_results": {"notes": ["The remaining notes are on the crystal's structure and ground state.", "Learned potentials relaxed some other structures of this formula and put them higher, and DFT didn't calculate them, so one may still be lower."]}, "run_times": {"this_property": ["Our DFT code, r²SCAN single point with Bader charges (8 atoms, 512 k-points): 9 s on 4 vCPUs (Intel Xeon)."]}}